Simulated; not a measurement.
{"property": "how strain changes a point defect's energies", "host": "wurtzite GaN", "formula": "GaN", "defect": "In on a site of Ga paired with an interstitial Be", "symbol": "In_Ga–Be_i", "method": "Plane-wave PAW DFT, in a supercell of 156 sites with one k-point away from Γ, Gaussian smearing of 0.01 eV and no symmetry, at 0 K and without vibrations, dispersion or spin–orbit coupling. Each charge starts from its own lowest site, structure and spin, which a search of many sites, rebonded shapes and random moves had found in r²SCAN and HSE06, without strain and with an older build. HSE06 relaxed the atoms to 0.005 eV/Å without strain, and to 0.01 at each strain of the series. DD-r²SCAN and r²SCAN each moved the atoms again, without strain. Each method has its own lattice and elastic constants, and its cutoff's middle is 510 eV in HSE06, 570 eV in DD-r²SCAN and 570 eV in r²SCAN. DD-r²SCAN is a dielectric-dependent global hybrid on r²SCAN, whose 18.4% of exact exchange is the inverse of r²SCAN's optical permittivity. G₀W₀ gives only the slope of the host's gap, on r²SCAN's orbitals and lattice and among 6×6×2 k-points, and warned that its gap or screening isn't converged. Each relaxed cell was searched for lower electronic states. A strained one starts from the unstrained structure and magnetic order, so another form may come lower under strain. Dipoles come from the stress less the perfect supercell's, averaged over the defect's own symmetry. Charged formation energies have Kumagai and Oba's correction, with r²SCAN's static permittivity and its slope in the strain. Their dipoles take the band edge's own slope, in place of the program's estimated offset.", "known_error": "Against measurements, and as a share of their mean size, HSE06 missed the volumes of 12 dopants in Si, Ge, GaAs and diamond by 20% on average, the pressure shifts of 16 levels in Si, Ge, GaAs and InP by 19%, and the traceless dipoles of 6 defects in Si and diamond by 26%, with every clear sign right. Most of those levels' shifts are largely the band's own. No other host was checked, and so no oxide or nitride.", "definitions": "Strain and stress are positive in tension. The conventional cell's a lies along x and its b in the plane of x and y, and tensors are listed as xx, yy, zz, yz, xz and xy. The elastic dipole is minus the formation energy's slope in the strain, with the atoms' chemical potentials fixed. The relaxation volume is that energy's slope in the pressure, where 1 Å³ is 6.24 meV/GPa. It's the crystal's change of volume at a fixed number of sites. An atom's listed neighbours are only its nearest, and may leave out bonds that are over about a tenth longer. A charged defect's values depend on where its electrons go, and have the Fermi level tied to the valence band's top unless they name the conduction band. Where a strain splits either edge, dipoles and slopes take its mean, while the series takes the highest valence state and the lowest conduction one. Under biaxial strain the crystal is a film on the named plane with a free face, and under uniaxial stress a bar along the named direction with free sides, both by linear elasticity. Slopes are for the printed orientation under each equivalent plane or direction. The series takes at each sign the one that lowers the energy most, as if the defect could turn. The values hold only for the printed form and its copies under the host's symmetry. Any form on an unlike site or along an unlike bond (basal instead of along c, or the reverse) wasn't strained, though it can lie close in energy and have slopes of the other sign.", "notes": [], "host_crystal": {"space_group": "P6_3mc", "a_b_c_Å": {"HSE06": [3.185, 3.185, 5.178], "DD-r²SCAN": [3.171, 3.171, 5.157], "r²SCAN": [3.184, 3.184, 5.184]}, "volume_per_atom_Å3": {"HSE06": 11.37, "DD-r²SCAN": 11.23, "r²SCAN": 11.38}, "bulk_modulus_GPa": {"HSE06": 199, "DD-r²SCAN": 209, "r²SCAN": 196}, "elastic_constants_in_HSE06_GPa": {"C11": 368, "C12": 134, "C13": 96, "C33": 402, "C44": 101, "C66": 117}, "band_gap_eV": {"HSE06": 3.22, "DD-r²SCAN": 3.81, "r²SCAN": 2.37}, "gap_under_pressure_meV_per_GPa": {"HSE06": 38.6, "DD-r²SCAN": 37.6, "r²SCAN": 35.7, "G₀W₀": 46.2}, "dipole_to_add_per_unit_charge_for_the_conduction_band_in_HSE06_eV": [5.9, 5.9, 11.2, 0.0, 0.0, 0.0]}, "states": [{"charge": 2, "net_spin_μB": 0, "structure_in_HSE06": {"point_group_within_0.1_Å": "m", "in_words": "One In has 4 N at 2.09 to 2.21 Å, and lies on a site of Ga, which in the perfect crystal has 4 neighbours at a mean 1.95 Å. One Be lies between the sites, with 3 N at 1.63 to 1.67 Å and 3 Ga at 2.24 to 2.28 Å.", "nearest_atoms_Å": ["Be 1.61 0.93 -0.43", "In -1.61 -0.93 0.43", "N 0.21 0.12 -0.24", "N 3.03 0.08 -0.20", "N 1.58 2.58 -0.19", "N -1.62 -2.91 -0.23", "N -3.33 0.06 -0.23", "N -1.62 -0.93 2.53", "Ga 3.33 1.92 0.60", "Ga -0.17 1.93 0.58", "Ga 1.59 -1.11 0.58"]}, "Bader_charges_and_volumes_in_HSE06": "In +1.62 e and 13.7 Å³; Be +1.69 e and 1.6 Å³; the perfect host's Ga +1.69 e and 9.1 Å³; the perfect host's N -1.69 e and 13.7 Å³", "elastic_dipole_eV": {"HSE06": [17.9, 17.1, 16.9, 0.0, 0.0, 0.6], "DD-r²SCAN": [18.9, 18.1, 17.6, 0.0, 0.0, 0.7], "r²SCAN": [19.0, 18.2, 17.4, 0.0, 0.0, 0.7]}, "relaxation_volume_Å3": {"HSE06": 13.9, "DD-r²SCAN": 14.0, "r²SCAN": 14.8}, "relaxation_volume_with_the_Fermi_level_at_the_conduction_band_Å3": {"HSE06": 26.3, "DD-r²SCAN": 26.0, "r²SCAN": 26.3}, "slopes_of_the_formation_energy": {"meV_per_%_of_biaxial_strain": {"(0 0 1)": {"HSE06": -269, "DD-r²SCAN": -285, "r²SCAN": -290}}, "meV_per_%_of_strain_under_uniaxial_stress": {"[1 0 0], [1 1 0]": {"HSE06": -96, "DD-r²SCAN": -101, "r²SCAN": -103}, "[0 1 0]": {"HSE06": -82, "DD-r²SCAN": -85, "r²SCAN": -87}}}}], "agreement_of_the_methods": "Each of the defect's volumes and slopes has 3 methods. Of the 5 that aren't close to zero, they agree on every sign, and their range is a median 7% of the largest size.", "series_in_HSE06": {"hydrostatic_pressure": {"volume_change_%": [-1.5, 0.0, 1.5], "pressure_GPa": [3.09, 0.0, -2.88], "band_gap_eV": [3.341, 3.225, 3.11], "charge_+2": {"change_in_formation_energy_meV": [262, 0, -254], "the_same_at_the_conduction_band_meV": [494, 0, -484], "mean_distance_from_In_to_its_4_nearest_N_Å": [2.111, 2.122, 2.132], "mean_distance_from_Be_to_its_3_nearest_N_Å": [1.653, 1.658, 1.663]}}, "biaxial_strain_on_(0 0 1)": {"strain_%": [-2.0, -1.0, 0.0, 1.0, 2.0], "stress_GPa": [-9.77, -4.71, 0.0, 4.37, 8.4], "volume_change_per_unit_strain": 1.52, "band_gap_eV": [3.321, 3.282, 3.225, 3.094, 2.944], "rise_of_the_valence_top_beyond_its_mean_slope_meV": [15, 4, 0, 62, 137], "charge_+2": {"change_in_formation_energy_meV": [566, 276, 0, -145, -265], "the_same_at_the_conduction_band_meV": [758, 390, 0, -407, -827], "mean_distance_from_In_to_its_4_nearest_N_Å": [2.099, 2.11, 2.122, 2.133, 2.146], "mean_distance_from_Be_to_its_3_nearest_N_Å": [1.64, 1.649, 1.658, 1.667, 1.675]}}, "uniaxial_stress_along_[1 0 0]_unless_another_is_named": {"strain_%": [-1.0, 0.0, 1.0], "stress_GPa": [-3.15, 0.0, 3.02], "volume_change_per_unit_strain": 0.52, "band_gap_eV": [3.206, 3.225, 3.166], "rise_of_the_valence_top_beyond_its_mean_slope_meV": [39, 0, 36], "charge_+2": {"direction": ["[0 1 0]", null, "[1 0 0]"], "change_in_formation_energy_meV": [159, 0, -25], "the_same_at_the_conduction_band_meV": [121, 0, -143], "mean_distance_from_In_to_its_4_nearest_N_Å": [2.119, 2.122, 2.127], "mean_distance_from_Be_to_its_3_nearest_N_Å": [1.654, 1.658, 1.66]}}}, "run_times": ["HSE06 relaxation and search for lower states of the perfect supercell, in the DFT code (156 atoms): 30 s on one H200.", "HSE06 relaxation and search for lower states, in the DFT code (157 atoms): 29 s on one H100.", "HSE06 relaxations and searches for lower states under strain of the perfect supercell, in the DFT code, 4 runs (156 atoms): 46 to 88 s each on one H200.", "HSE06 relaxations and searches for lower states under strain, in the DFT code (157 atoms): 202 s on one H100.", "DD-r²SCAN relaxation and search for lower states of the perfect supercell, in the DFT code (156 atoms): 40 s on one H200.", "DD-r²SCAN relaxation and search for lower states, in the DFT code (157 atoms): 38 s on one H100.", "r²SCAN relaxation and search for lower states of the perfect supercell, in the DFT code (156 atoms): 181 s on 8 vCPUs (AMD EPYC).", "r²SCAN relaxation and search for lower states, in the DFT code (157 atoms): 267 s on 8 vCPUs (AMD EPYC 9755)."]}